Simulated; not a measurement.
{"material": "Pnma Ca₂Ge(011) on I4₁/amd TiO₂(101)", "family": "junctions of semiconductors and insulators", "design": {"substrate": "TiO2 I4_1/amd", "film": "Ca2Ge", "fit": 1}, "method": "One abrupt interface between two stoichiometric slabs in vacuum, at 0 K, with the film strained to the substrate. Indices are on the axes of each space group's standard setting. Each crystal was relaxed beforehand in r²SCAN+rVV10 in VASP. The learned potential PET-MAD ranked its faces and endings, and with D3 chose the arrangement, and but for magnetic metals and some other magnets set the film's thinning and inner displacements and each slab's far face, which DFT holds as they are. r²SCAN+rVV10 in our DFT code (PAW, 480 eV, dipole correction) relaxed up to 6 Å on each side of the interface, and the same atoms of each slab alone, for up to three pairs of endings. The values are those of the pair with the highest work of separation less the cost of its two cuts, which is the potential's less what the bare slabs gain in DFT. Band edges are those of the unstrained bulk crystals in HSE06, plus any spin–orbit shift from r²SCAN in VASP, lined up by the atoms' potentials in each slab's middle, and followed to the interface along any field there.", "check_against_measurements": {"summary": "The valence offsets were compared with published measurements on 103 pairs, whatever face was measured, and the conduction offsets on 40, many of them derived from measured gaps. They were 0.91 and 0.93 eV off (root mean square). Half of the valence offsets were within 0.38 eV, but 19 missed by over 1 eV, and the worst by 3.9 eV. Sorted afterwards, those with a face that is said to be made neutral by a partly filled plane, or with a warning of a field, did no better than predicting no change, and those with a gap of over 6 eV were about 1.2 eV off. The work and the dipole are unchecked. About a fifth of the library was added after this comparison: most of its magnets, ordered alloys and semimetals, every crystal of over 24 atoms, and those with Pr, Nd or a noble gas.", "properties": {"valence offset": {"bar": "missed, with a mean error in a change of 0.92 eV, against a bar of 0.35 and 1.76 for predicting no change", "least_change_taken_as_resolved": "0.95 eV"}, "conduction offset": {"bar": "missed, with a mean error in a change of 0.70 eV, against a bar of 0.35 and 1.42 for predicting no change", "least_change_taken_as_resolved": "0.95 eV"}}}, "known_limit": "Our DFT code often warns that a k-mesh, which is shifted off Γ, lacks the crystal's symmetry. For 107 bulk crystals with that warning, the HSE06 gaps were within 0.1 eV of VASP's. Its effect on the slabs is untested.", "warnings": ["Nothing tests how far the two crystals would react in time, or whether this interface could be grown. Other faces, endings or oxygen contents can give very different values."], "caution": "Some of these results are doubtful; see the notes after them.", "substrate": {"formula": "TiO2", "space_group": "I4_1/amd", "lattice_lengths_A": [3.785, 3.785, 9.516], "face": "(101)", "cells_in_the_ending": 1, "outer_planes_before_relaxing": "O, TiO at 0.8 Å, TiO at 1.5 Å, O at 2.3 Å", "on_the_relaxed_bare_face": "each element's outermost atom lies at a depth of 0.0 Å for O and 0.8 Å for Ti", "hse06_gap_eV": 3.59, "r2scan_rvv10_gap_without_spin_orbit_coupling_eV": 2.48, "spin_orbit_coupling_included": false, "bare_ionisation_energy_eV": 8.53, "bare_electron_affinity_eV": 4.94}, "film": {"formula": "Ca2Ge", "space_group": "Pnma", "lattice_lengths_A": [7.615, 4.823, 8.999], "face": "(011)", "cells_in_the_ending": 1, "outer_planes_before_relaxing": "Ca₂, Ca₂Ge₂ at 1.1 Å, Ca₂Ge₂ at 2.5 Å", "on_the_relaxed_bare_face": "each element's outermost atom lies at a depth of 0.0 Å for Ca and 0.9 Å for Ge", "note": "The lattice lengths are the unstrained crystal's, and the bare levels the strained film's.", "hse06_gap_eV": 0.69, "r2scan_rvv10_gap_without_spin_orbit_coupling_eV": 0.56, "spin_orbit_coupling_included": true, "bare_ionisation_energy_eV": 2.48, "bare_electron_affinity_eV": 1.78}, "fit": "1 cell of Ca₂Ge(011) on 4 of TiO₂(101), with [100] along [010], in 77.5 Å² and 216 atoms; the film is strained by +0.3% and −0.6% in the plane and +0.2% along its normal", "values": {"valence_offset_eV": 2.95, "conduction_offset_eV": 0.05, "work_of_separation_J_per_m2": 1.86, "shortest_distance_across_A": 2.17, "interface_dipole_eV": -3.11, "alignment": "between types I and II, as the two conduction edges are nearly level"}, "standard_errors": {}, "definitions": {"valence_offset_eV": "The film's valence edge less the substrate's.", "conduction_offset_eV": "The film's conduction edge less the substrate's.", "work_of_separation_J_per_m2": "The energy to part the interface into two relaxed slabs, with the film still strained.", "shortest_distance_across_A": "The shortest distance between an atom of the substrate and one of the film.", "interface_dipole_eV": "How far joining raises the film's levels against the substrate's, from where a common vacuum level puts them."}, "search": ["the learned potential PET-MAD, with D3's dispersion, relaxed 32 placings, and has a work of separation of 1.71 J/m² for this one", "TiO₂ ends, before relaxing and in one cell of its face, in O, TiO at 0.8 Å, TiO at 1.5 Å, O at 2.3 Å", "Ca₂Ge ends, before relaxing and in one cell of its face, in Ca₂, Ca₂Ge₂ at 1.1 Å, Ca₂Ge₂ at 2.5 Å"], "other_endings": [], "bonding": "shortest distance across 2.17 Å (Ca–O, the film's atom first); contacts within 1.17 times their covalent radii and 0.7 Å of both atoms' shortest: Ca–O 18.1 per nm² at 2.17–2.78 Å", "structure": {"cell_A": [[-7.571, 0.0, 0.0], [0.0, -10.242, 0.0], [0.0, 0.0, 60.48]], "symbols": "O Ti O O Ti O O Ti O O Ti O O Ti O O Ti O O Ti O O Ti O O Ti O O Ti O O Ti O O Ti O O Ti O O Ti O O Ti O O Ti O O Ti O O Ti O O Ti O O Ti O O Ti O O Ti O O Ti O O Ti O O Ti O O Ti O O Ti O O Ti O O Ti O O Ti O O Ti O O Ti O O Ti O O Ti O O Ti O O Ti O O Ti O O Ti O O Ti O O Ti O O Ti O O Ti O O Ti O O Ti O O Ti O O Ti O O Ti O O Ti O Ca Ca Ca Ca Ge Ge Ge Ge Ca Ca Ca Ca Ca Ca Ca Ca Ge Ge Ge Ge Ca Ca Ca Ca Ca Ca Ca Ca Ge Ge Ge Ge Ca Ca Ca Ca Ca Ca Ca Ca Ge Ge Ge Ge Ca Ca Ca Ca Ca Ca Ca Ca Ge Ge Ge Ge Ca Ca Ca Ca Ca Ca Ca Ca Ge Ge Ge Ge Ca Ca Ca Ca", "substrate_atoms": 144, "positions_from_the_learned_potential_A": [[-5.68, -4.17, 7.45], [-5.68, -2.56, 8.3], [-3.79, -2.06, 8.08], [-5.68, -0.61, 8.85], [-3.79, -0.23, 8.87], [-5.68, -3.5, 9.81], [-3.79, -0.62, 10.91], [-5.67, -3.98, 11.71], [-3.79, -3.58, 11.83], [-5.68, -2.1, 12.39], [-3.79, -1.74, 12.53], [-5.68, -5.01, 13.27], [-3.79, -2.07, 14.44], [-3.79, -0.22, 15.17], [-3.79, -4.98, 15.32], [-5.68, -3.5, 15.91], [-3.79, -3.13, 16.05], [-3.79, -1.29, 16.78], [-3.79, -3.47, 17.96], [-3.79, -1.62, 18.69], [-5.68, -1.26, 18.84], [-5.68, -4.9, 19.42], [-3.79, -4.53, 19.57], [-3.79, -2.69, 20.3], [-3.79, -4.87, 21.47], [-3.79, -3.02, 22.21], [-5.68, -2.68, 22.36], [-3.79, -1.18, 22.89], [-5.68, -0.81, 23.0], [-3.87, -4.14, 23.88], [-5.67, -1.32, 24.93], [-3.78, -4.56, 25.74], [-5.72, -4.29, 26.15], [-3.8, -2.8, 26.74], [-5.75, -2.3, 26.45], [-5.53, -0.62, 27.32], [-1.9, -4.17, 7.45], [-1.9, -2.56, 8.3], [-0.0, -2.06, 8.08], [-1.9, -0.61, 8.85], [-0.01, -0.23, 8.87], [-1.89, -3.5, 9.81], [-0.0, -0.62, 10.91], [-1.89, -3.98, 11.71], [-7.57, -3.58, 11.83], [-1.89, -2.1, 12.39], [-0.0, -1.74, 12.53], [-1.89, -5.01, 13.27], [-0.0, -2.07, 14.44], [-0.0, -0.22, 15.17], [-0.0, -4.98, 15.32], [-1.89, -3.5, 15.91], [-0.0, -3.13, 16.05], [-0.0, -1.29, 16.78], [-0.0, -3.47, 17.96], [-0.0, -1.62, 18.69], [-1.89, -1.26, 18.84], [-1.89, -4.9, 19.42], [-0.0, -4.53, 19.57], [-0.0, -2.69, 20.3], [-0.0, -4.87, 21.47], [-0.0, -3.02, 22.21], [-1.9, -2.7, 22.4], [-0.01, -1.18, 22.9], [-1.89, -0.81, 22.97], [-7.54, -4.13, 23.85], [-1.94, -1.25, 24.88], [-0.04, -4.73, 25.73], [-1.91, -4.24, 25.86], [-0.06, -2.6, 26.6], [-1.9, -2.31, 26.3], [-2.04, -0.77, 27.35], [-3.79, -9.29, 7.45], [-3.79, -7.68, 8.3], [-1.89, -7.18, 8.08], [-3.79, -5.73, 8.85], [-1.9, -5.35, 8.87], [-3.79, -8.62, 9.81], [-1.89, -5.74, 10.91], [-3.78, -9.1, 11.71], [-1.89, -8.7, 11.83], [-3.79, -7.22, 12.39], [-1.89, -6.86, 12.53], [-3.79, -10.13, 13.27], [-1.89, -7.19, 14.44], [-1.89, -5.34, 15.17], [-1.89, -10.1, 15.32], [-3.79, -8.62, 15.91], [-1.89, -8.26, 16.05], [-1.89, -6.41, 16.78], [-1.89, -8.59, 17.96], [-1.89, -6.74, 18.69], [-3.79, -6.38, 18.84], [-3.79, -10.02, 19.42], [-1.89, -9.65, 19.57], [-1.89, -7.81, 20.3], [-1.89, -9.99, 21.47], [-1.89, -8.14, 22.21], [-3.78, -7.83, 22.4], [-1.89, -6.3, 22.88], [-3.79, -5.94, 22.97], [-1.81, -9.25, 23.89], [-3.69, -6.4, 24.88], [-1.88, -9.64, 25.75], [-3.76, -9.37, 25.83], [-1.92, -7.9, 26.82], [-3.76, -7.45, 26.3], [-3.76, -5.85, 27.33], [-0.0, -9.29, 7.45], [-0.0, -7.68, 8.3], [-5.68, -7.18, 8.08], [-0.0, -5.73, 8.85], [-5.69, -5.35, 8.87], [-0.0, -8.62, 9.81], [-5.68, -5.74, 10.91], [-7.57, -9.1, 11.71], [-5.68, -8.7, 11.83], [-0.0, -7.22, 12.39], [-5.68, -6.86, 12.53], [-0.0, -10.13, 13.27], [-5.68, -7.19, 14.44], [-5.68, -5.34, 15.17], [-5.68, -10.1, 15.32], [-0.0, -8.62, 15.91], [-5.68, -8.26, 16.05], [-5.68, -6.41, 16.78], [-5.68, -8.59, 17.96], [-5.68, -6.74, 18.69], [-0.0, -6.38, 18.84], [-0.0, -10.02, 19.42], [-5.68, -9.65, 19.57], [-5.68, -7.81, 20.3], [-5.68, -9.99, 21.47], [-5.68, -8.14, 22.21], [-7.57, -7.81, 22.37], [-5.67, -6.32, 22.92], [-7.57, -5.93, 23.07], [-5.74, -9.29, 23.86], [-0.02, -6.4, 24.99], [-5.66, -9.68, 25.74], [-7.57, -9.44, 26.24], [-5.62, -7.82, 26.5], [-7.46, -7.51, 26.99], [-0.17, -5.65, 27.42], [-4.26, -5.89, 53.02], [-1.63, -0.76, 53.03], [-6.16, -8.74, 52.32], [-7.3, -3.62, 52.32], [-2.75, -3.46, 52.08], [-3.13, -8.58, 52.08], [-6.51, -6.14, 50.93], [-6.95, -1.02, 50.94], [-4.0, -0.98, 50.88], [-1.88, -6.1, 50.89], [-4.8, -4.11, 49.66], [-1.08, -9.23, 49.66], [-4.66, -7.98, 49.18], [-1.22, -2.86, 49.19], [-6.01, -0.86, 48.04], [-7.44, -5.98, 48.04], [-2.92, -5.78, 47.92], [-2.96, -0.66, 47.92], [-6.75, -8.55, 46.67], [-6.7, -3.43, 46.67], [-3.66, -3.22, 46.56], [-2.22, -8.34, 46.56], [-4.96, -6.32, 45.47], [-0.93, -1.19, 45.47], [-4.72, -0.06, 44.86], [-1.17, -5.18, 44.87], [-6.01, -3.14, 43.78], [-7.44, -8.27, 43.78], [-2.92, -8.06, 43.67], [-2.96, -2.94, 43.67], [-6.75, -0.59, 42.41], [-6.7, -5.71, 42.41], [-3.66, -5.51, 42.3], [-2.22, -0.39, 42.3], [-4.96, -8.6, 41.21], [-0.93, -3.47, 41.21], [-4.72, -2.34, 40.6], [-1.17, -7.46, 40.61], [-6.01, -5.43, 39.52], [-7.44, -0.31, 39.52], [-2.92, -0.11, 39.41], [-2.96, -5.23, 39.41], [-6.75, -2.88, 38.15], [-6.7, -8.0, 38.15], [-3.66, -7.79, 38.04], [-2.22, -2.67, 38.04], [-4.96, -0.64, 36.95], [-0.93, -5.76, 36.96], [-4.72, -4.63, 36.34], [-1.17, -9.75, 36.35], [-6.01, -7.71, 35.26], [-7.44, -2.6, 35.26], [-2.92, -2.39, 35.15], [-2.96, -7.51, 35.15], [-6.75, -5.16, 33.89], [-6.7, -0.04, 33.89], [-3.62, -10.06, 33.8], [-2.25, -4.95, 33.8], [-4.95, -2.94, 32.63], [-0.91, -8.1, 32.55], [-4.56, -6.95, 31.92], [-1.25, -1.8, 31.95], [-5.81, -10.09, 31.09], [-0.03, -4.96, 31.09], [-3.04, -4.52, 30.9], [-2.86, -9.68, 30.94], [-6.99, -7.79, 29.56], [-6.32, -2.62, 29.93], [-3.78, -1.37, 28.75], [-2.08, -6.41, 28.76], [-5.61, -5.14, 28.4], [-0.06, -0.36, 28.32]], "relaxed_positions_A": [[-5.68, -4.17, 7.45], [-5.68, -2.56, 8.3], [-3.79, -2.06, 8.08], [-5.68, -0.61, 8.85], [-3.79, -0.23, 8.87], [-5.68, -3.5, 9.81], [-3.79, -0.62, 10.91], [-5.67, -3.98, 11.71], [-3.79, -3.58, 11.83], [-5.68, -2.1, 12.39], [-3.79, -1.74, 12.53], [-5.68, -5.01, 13.27], [-3.79, -2.07, 14.44], [-3.79, -0.22, 15.17], [-3.79, -4.98, 15.32], [-5.68, -3.5, 15.91], [-3.79, -3.13, 16.05], [-3.79, -1.29, 16.78], [-3.79, -3.47, 17.96], [-3.79, -1.62, 18.69], [-5.68, -1.26, 18.84], [-5.68, -4.9, 19.42], [-3.79, -4.53, 19.57], [-3.79, -2.69, 20.3], [-3.79, -4.87, 21.47], [-3.79, -3.02, 22.21], [-5.68, -2.68, 22.37], [-3.79, -1.18, 22.93], [-5.68, -0.82, 23.04], [-3.78, -4.12, 23.87], [-5.71, -1.29, 24.97], [-3.77, -4.5, 25.72], [-5.66, -4.37, 26.21], [-3.74, -2.71, 26.6], [-5.63, -2.39, 26.47], [-5.61, -0.64, 27.38], [-1.9, -4.17, 7.45], [-1.9, -2.56, 8.3], [-0.0, -2.06, 8.08], [-1.9, -0.61, 8.85], [-0.01, -0.23, 8.87], [-1.89, -3.5, 9.81], [-0.0, -0.62, 10.91], [-1.89, -3.98, 11.71], [-7.57, -3.58, 11.83], [-1.89, -2.1, 12.39], [0.0, -1.74, 12.53], [-1.89, -5.01, 13.27], [0.0, -2.07, 14.44], [0.0, -0.22, 15.17], [0.0, -4.98, 15.32], [-1.89, -3.5, 15.91], [0.0, -3.13, 16.05], [0.0, -1.29, 16.78], [0.0, -3.47, 17.96], [0.0, -1.62, 18.69], [-1.89, -1.26, 18.84], [-1.89, -4.9, 19.42], [0.0, -4.53, 19.57], [0.0, -2.69, 20.3], [0.0, -4.87, 21.47], [0.0, -3.02, 22.21], [-1.89, -2.68, 22.36], [0.01, -1.18, 22.89], [-1.89, -0.82, 22.99], [-7.56, -4.11, 23.9], [-1.84, -1.29, 24.88], [0.0, -4.5, 25.77], [-1.89, -4.36, 26.12], [0.0, -2.71, 26.78], [-1.88, -2.38, 26.3], [-1.93, -0.75, 27.32], [-3.79, -9.29, 7.45], [-3.79, -7.68, 8.3], [-1.89, -7.18, 8.08], [-3.79, -5.73, 8.85], [-1.9, -5.35, 8.87], [-3.79, -8.62, 9.81], [-1.89, -5.74, 10.91], [-3.78, -9.1, 11.71], [-1.89, -8.7, 11.83], [-3.79, -7.22, 12.39], [-1.89, -6.86, 12.53], [-3.79, -10.13, 13.27], [-1.89, -7.19, 14.44], [-1.89, -5.34, 15.17], [-1.89, -10.1, 15.32], [-3.79, -8.62, 15.91], [-1.89, -8.26, 16.05], [-1.89, -6.41, 16.78], [-1.89, -8.59, 17.96], [-1.89, -6.74, 18.69], [-3.79, -6.38, 18.84], [-3.79, -10.02, 19.42], [-1.89, -9.65, 19.57], [-1.89, -7.81, 20.3], [-1.89, -9.99, 21.47], [-1.89, -8.14, 22.21], [-3.78, -7.8, 22.36], [-1.89, -6.31, 22.93], [-3.79, -5.95, 22.99], [-1.9, -9.25, 23.87], [-3.85, -6.4, 24.88], [-1.9, -9.66, 25.72], [-3.79, -9.45, 26.11], [-1.93, -7.84, 26.54], [-3.8, -7.46, 26.31], [-3.74, -5.89, 27.35], [-0.0, -9.29, 7.45], [-0.0, -7.68, 8.3], [-5.68, -7.18, 8.08], [-0.0, -5.73, 8.85], [-5.69, -5.35, 8.87], [-0.0, -8.62, 9.81], [-5.68, -5.74, 10.91], [-7.57, -9.1, 11.71], [-5.68, -8.7, 11.83], [0.0, -7.22, 12.39], [-5.68, -6.86, 12.53], [0.0, -10.13, 13.27], [-5.68, -7.19, 14.44], [-5.68, -5.34, 15.17], [-5.68, -10.1, 15.32], [0.0, -8.62, 15.91], [-5.68, -8.26, 16.05], [-5.68, -6.41, 16.78], [-5.68, -8.59, 17.96], [-5.68, -6.74, 18.69], [0.0, -6.38, 18.84], [0.0, -10.02, 19.42], [-5.68, -9.65, 19.57], [-5.68, -7.81, 20.3], [-5.68, -9.99, 21.47], [-5.68, -8.14, 22.21], [-7.57, -7.8, 22.38], [-5.68, -6.3, 22.89], [-7.57, -5.94, 23.04], [-5.68, -9.25, 23.9], [0.04, -6.41, 24.95], [-5.68, -9.68, 25.77], [-7.58, -9.46, 26.18], [-5.68, -7.82, 26.75], [-7.61, -7.46, 26.45], [-0.08, -5.78, 27.38], [-4.19, -4.52, 52.88], [-1.56, 0.61, 52.89], [-6.08, -7.37, 52.17], [-7.22, -2.25, 52.17], [-2.67, -2.09, 51.93], [-3.06, -7.21, 51.93], [-6.44, -4.77, 50.79], [-6.87, 0.35, 50.79], [-3.93, 0.39, 50.74], [-1.8, -4.73, 50.74], [-4.72, -2.74, 49.51], [-1.01, -7.86, 49.52], [-4.58, -6.61, 49.04], [-1.15, -1.49, 49.04], [-5.93, 0.51, 47.89], [-7.37, -4.61, 47.89], [-2.84, -4.41, 47.78], [-2.89, 0.71, 47.78], [-6.67, -7.18, 46.52], [-6.63, -2.06, 46.52], [-3.58, -1.85, 46.41], [-2.15, -6.97, 46.41], [-4.88, -4.95, 45.32], [-0.85, 0.18, 45.33], [-4.64, 1.31, 44.72], [-1.09, -3.81, 44.72], [-5.93, -1.77, 43.63], [-7.37, -6.9, 43.63], [-2.84, -6.69, 43.52], [-2.89, -1.57, 43.52], [-6.67, 0.78, 42.26], [-6.63, -4.34, 42.27], [-3.58, -4.14, 42.15], [-2.15, 0.98, 42.15], [-4.88, -7.23, 41.06], [-0.85, -2.1, 41.07], [-4.64, -0.97, 40.46], [-1.09, -6.09, 40.46], [-5.93, -4.06, 39.37], [-7.37, 1.06, 39.37], [-2.84, 1.26, 39.26], [-2.89, -3.86, 39.26], [-6.67, -1.51, 38.0], [-6.63, -6.63, 38.01], [-3.58, -6.42, 37.89], [-2.15, -1.3, 37.89], [-4.88, 0.72, 36.8], [-0.85, -4.39, 36.81], [-4.64, -3.26, 36.2], [-1.09, -8.38, 36.2], [-5.93, -6.35, 35.11], [-7.37, -1.23, 35.11], [-2.84, -1.02, 35.0], [-2.89, -6.14, 35.0], [-6.67, -3.79, 33.75], [-6.63, 1.33, 33.75], [-3.67, -8.67, 33.68], [-2.07, -3.55, 33.68], [-4.84, -1.64, 32.52], [-0.89, -6.77, 32.53], [-4.44, -5.36, 31.91], [-1.29, -0.22, 31.91], [-5.85, -8.73, 30.92], [0.12, -3.61, 30.93], [-2.65, -3.04, 30.65], [-3.09, -8.16, 30.66], [-8.31, -8.18, 29.76], [-5.0, -3.05, 29.74], [-3.73, -0.56, 28.54], [-1.95, -5.67, 28.56], [-5.68, -5.76, 28.31], [-0.0, -0.63, 28.31]], "largest_force_eV_per_A": 0.063}, "notes_on_the_results": {"warnings": ["The slab of TiO₂ carries a field, by which its levels are put 0.25 eV lower at the interface than in its middle. The values are less sure for that.", "The joined cell has next to no gap in r²SCAN, so the offsets depend on how the states there are filled.", "The joined cell has rearranged, moving an atom of Ge in Ca₂Ge by 2.7 Å, and another search could end elsewhere."]}, "run_times": ["structure search with the learned potential PET-MAD and D3 (216 atoms): 464 s on 16 vCPUs (Intel Xeon).", "r²SCAN+rVV10 potentials and edges of a bulk crystal in our DFT code, 2 runs (6 to 12 atoms): 6 to 7 s each on 16 vCPUs (AMD EPYC, Intel Xeon).", "HSE06 band edges of a bulk crystal in our DFT code, 2 runs (6 to 12 atoms): 8 to 10 s each on 16 vCPUs (AMD EPYC).", "r²SCAN+rVV10 relaxation of a slab in our DFT code, 4 runs (72 to 216 atoms): 44 to 3,054 s each on 16 vCPUs (AMD EPYC, Intel Xeon).", "r²SCAN+rVV10 single point of a slab in our DFT code, 3 runs (72 to 216 atoms): 42 to 440 s each on 16 vCPUs (AMD EPYC, Intel Xeon)."]}